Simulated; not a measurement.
{"formula": "K2MgP2S6", "space_group": "P2_1/c", "property": "orbital make-up of the electronic states", "method": {"name": "r²SCAN+rVV10, with Löwdin's projections of the states", "program": "our DFT code", "known_error": "In our tests on 61 crystals, our DFT code and VASP agreed within 0.05 eV on a centre and 1 point on a share nine times in ten, but another choice of orbitals often changes a share by 10 to 60% of itself, and typically moves a centre by 0.1 eV, or by 0.3 for an early metal's d and 0.7 for a metal's p."}, "notes": ["Our DFT code projects the states on free atoms' orbitals, made orthogonal by Löwdin's method, and our own script averages over energy, so counts and shares are approximate.", "A shell's centre is the mean energy of the middle 80% of its filled states, over all its element's atoms, and its marks are the means around their 10% and 90% points. Its count includes its share of the bonds, so a formally empty shell has one too.", "Energies are from the valence-band top, and states are counted down to −17 eV. A shell may have gaps between its marks, so its centre is a mean and needn't be a level. Weight in a distant band can pull a mark far out, and the centre too.", "The shares of the highest filled and the lowest empty state are means over any states that are degenerate with them. Those within 0.3 eV can differ, since a flatter band nearby can outweigh that state.", "The remaining notes are on the crystal's structure and ground state.", "The gap in r²SCAN+rVV10 is typically 20 to 30% too narrow, by our tests."], "caution": "Some of these results are doubtful; see the notes after them.", "values": {"filled_shells": {"K 3p": {"electrons_per_atom": 6.0, "centre_eV": -12.8, "lower_mark_eV": -13.0, "upper_mark_eV": -12.5}, "P 3p": {"electrons_per_atom": 2.9, "centre_eV": null, "lower_mark_eV": null, "upper_mark_eV": -2.6}, "S 3p": {"electrons_per_atom": 4.8, "centre_eV": -1.98, "lower_mark_eV": -5.4, "upper_mark_eV": -0.4}}, "shares_within_0.3_eV_of_the_valence_band_top_percent": {"S 3p": 95, "P 3p": 2, "the rest": 3}, "shares_within_0.3_eV_of_the_conduction_band_bottom_percent": {"S 3p": 40, "P 3p": 14, "the rest": 46}, "shares_of_the_highest_filled_state_percent": {"S 3p": 98, "P 3p": 1, "the rest": 1}, "shares_of_the_lowest_empty_state_percent": {"S 3p": 30, "P 3p": 22, "the rest": 48}}, "structure": {"cell": {"a": 6.171, "b": 12.115, "c": 8.479, "beta": 122.6}, "sites": [["K", "4e", 0.3173, 0.188, 0.534], ["Mg", "2a", 0, 0, 0], ["P", "4e", 0.3476, 0.5348, 0.3625], ["S", "4e", 0.0702, 0.0823, 0.7458], ["S", "4e", 0.2099, 0.668, 0.4259], ["S", "4e", 0.4612, 0.064, 0.2654]], "relaxed_in": "r²SCAN+rVV10", "starting_structure": "a guess, made by putting other elements into another crystal's structure, and relaxing or resizing it with learned potentials"}, "ground_state": {"method": "r²SCAN+rVV10", "program": "our DFT code", "energy_above_hull_meV_per_atom": 0, "magnetic_order": "none"}, "notes_on_the_results": {"notes": ["Part of P 3p lies far down, among the s bands, which pull its lower mark down to −12.8 eV, and can pull its centre too, which comes out at −6.97 eV, so neither is given as a value.", "The highest energy at which K 3p holds most of the states is −12.64 eV, with no empty range between that and the next filled states.", "The rest of the states lies in shells that aren't named, such as most elements' outer s, or in no orbital, as between the atoms. At the conduction-band bottom it is so large that the named shells are a poor description. Most metals' empty p shells aren't projected on, so their neighbours' counts and shares take in part of that weight."]}, "run_times": {"this_property": ["Our DFT code, r²SCAN+rVV10 single point with density of states (22 atoms, 48 k-points, 360-point k-mesh for the density of states): 32 s on 16 vCPUs (AMD EPYC)."]}}